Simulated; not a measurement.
{"material": "Pm-3m TlCl(100) on P4/nmm SmSF(001)", "family": "junctions of semiconductors and insulators", "design": {"substrate": "SmSF", "film": "TlCl", "fit": 1}, "method": "One abrupt interface between two stoichiometric slabs in vacuum, at 0 K, with the film strained to the substrate. Indices are on the axes of each space group's standard setting. Each crystal was relaxed beforehand in r²SCAN+rVV10 in VASP. The learned potential PET-MAD ranked its faces and endings, and with D3 chose the arrangement, and but for magnetic metals and some other magnets set the film's thinning and inner displacements and each slab's far face, which DFT holds as they are. r²SCAN+rVV10 in our DFT code (PAW, 480 eV, dipole correction) relaxed up to 6 Å on each side of the interface, and the same atoms of each slab alone, for up to three pairs of endings. The values are those of the pair with the highest work of separation less the cost of its two cuts, which is the potential's less what the bare slabs gain in DFT. Band edges are those of the unstrained bulk crystals in HSE06, plus any spin–orbit shift, lined up by the atoms' potentials in each slab's middle, and followed to the interface along any field there. The spin–orbit shifts of TlCl are HSE06's own, on that build. They're how far the whole zone's edges move, against the mean potential, when the coupling is turned on. The spin–orbit shifts of SmSF are from r²SCAN in VASP.", "check_against_measurements": {"summary": "The valence offsets were compared with published measurements on 103 pairs, whatever face was measured, and the conduction offsets on 40, many of them derived from measured gaps. They were 0.91 and 0.93 eV off (root mean square). Half of the valence offsets were within 0.38 eV, but 19 missed by over 1 eV, and the worst by 3.9 eV. Sorted afterwards, those with a face that is said to be made neutral by a partly filled plane, or with a warning of a field, did no better than predicting no change, and those with a gap of over 6 eV were about 1.2 eV off. The work and the dipole are unchecked. About a fifth of the library was added after this comparison: most of its magnets, ordered alloys and semimetals, every crystal of over 24 atoms, and those with Pr, Nd or a noble gas.", "properties": {"valence offset": {"bar": "missed, with a mean error in a change of 0.92 eV, against a bar of 0.35 and 1.76 for predicting no change", "least_change_taken_as_resolved": "0.95 eV"}, "conduction offset": {"bar": "missed, with a mean error in a change of 0.70 eV, against a bar of 0.35 and 1.42 for predicting no change", "least_change_taken_as_resolved": "0.95 eV"}}}, "known_limit": "Where our DFT code holds a lanthanide's 4f shell in the core, it uses pslibrary's PAW files with an added f projector. That projector was set by agreement with VASP, so a repeat in VASP isn't wholly independent.", "warnings": ["The 4f electrons of Sm are held in the core, as for a trivalent atom, by pslibrary's PAW files with an added f projector that was set by agreement with VASP.", "Nothing tests how far the two crystals would react in time, or whether this interface could be grown. Other faces, endings or oxygen contents can give very different values."], "caution": "Some of these results are doubtful; see the notes after them.", "substrate": {"formula": "SmSF", "space_group": "P4/nmm", "lattice_lengths_A": [3.866, 3.866, 6.854], "face": "(001)", "cells_in_the_ending": 1, "outer_planes_before_relaxing": "S, Sm at 0.9 Å, F₂ at 2.4 Å", "on_the_relaxed_bare_face": "each element's outermost atom lies at a depth of 0.0 Å for S, 0.9 Å for Sm and 2.5 Å for F", "hse06_gap_eV": 2.04, "r2scan_rvv10_gap_without_spin_orbit_coupling_eV": 1.6, "spin_orbit_coupling_included": true, "bare_ionisation_energy_eV": 7.13, "bare_electron_affinity_eV": 5.09}, "film": {"formula": "TlCl", "space_group": "Pm-3m", "lattice_lengths_A": [3.796, 3.796, 3.796], "face": "(100)", "cells_in_the_ending": 2, "outer_planes_before_relaxing": "Tl, Cl₂ at 1.9 Å", "on_the_relaxed_bare_face": "each element's outermost atom lies at a depth of 0.0 Å for Tl and 1.4 Å for Cl", "note": "The lattice lengths are the unstrained crystal's, and the bare levels the strained film's.", "hse06_gap_eV": 2.22, "r2scan_rvv10_gap_without_spin_orbit_coupling_eV": 2.37, "spin_orbit_coupling_included": true, "bare_ionisation_energy_eV": 5.16, "bare_electron_affinity_eV": 2.94}, "fit": "2 cells of TlCl(100) on 2 of SmSF(001), with [01-1] along [110], in 29.9 Å² and 56 atoms; the film is strained by +1.8% and +1.8% in the plane and −1.3% along its normal", "values": {"valence_offset_eV": 1.22, "conduction_offset_eV": 1.4, "work_of_separation_J_per_m2": 0.28, "shortest_distance_across_A": 3.5, "interface_dipole_eV": -0.76, "alignment": "staggered (type II), with the lower conduction edge in SmSF and the higher valence edge in TlCl"}, "standard_errors": {}, "definitions": {"valence_offset_eV": "The film's valence edge less the substrate's.", "conduction_offset_eV": "The film's conduction edge less the substrate's.", "work_of_separation_J_per_m2": "The energy to part the interface into two relaxed slabs, with the film still strained.", "shortest_distance_across_A": "The shortest distance between an atom of the substrate and one of the film.", "interface_dipole_eV": "How far joining raises the film's levels against the substrate's, from where a common vacuum level puts them."}, "search": ["the learned potential PET-MAD, with D3's dispersion, relaxed 32 placings, and has a work of separation of 0.25 J/m² for this one", "SmSF ends, before relaxing and in one cell of its face, in S, Sm at 0.9 Å, F₂ at 2.4 Å", "TlCl(100) is made neutral by a partly filled outer plane, and ends, before relaxing and in 2 cells of its face, in Tl, Cl₂ at 1.9 Å", "the potential has no spin, and was given Y in place of Sm"], "other_endings": [], "bonding": "shortest distance across 3.50 Å (Tl–Sm, the film's atom first); contacts within 1.17 times their covalent radii and 0.7 Å of both atoms' shortest: Tl–Sm 3.3 per nm² at 3.50 Å", "structure": {"cell_A": [[3.866, 3.866, 0.0], [-3.866, 3.866, 0.0], [0.0, 0.0, 53.76]], "symbols": "S Sm F F Sm S S Sm F F Sm S S Sm F F Sm S S Sm F F Sm S S Sm F F Sm S S Sm F F Sm S Tl Cl Cl Tl Tl Cl Cl Tl Tl Cl Cl Tl Tl Cl Cl Tl Tl Cl Cl Tl", "substrate_atoms": 36, "positions_from_the_learned_potential_A": [[-1.93, 3.87, 7.32], [0.01, 1.93, 8.25], [-3.86, 3.87, 9.76], [-1.93, 5.8, 9.76], [-1.94, 3.87, 11.28], [-0.0, 1.93, 12.08], [-1.93, 3.87, 14.1], [-0.0, 1.93, 14.96], [0.0, 0.0, 16.52], [1.93, 1.93, 16.52], [-1.93, 3.87, 18.08], [-0.0, 1.93, 18.94], [-1.93, 3.87, 20.96], [0.0, 1.93, 21.75], [0.0, 7.73, 23.29], [-1.93, 5.8, 23.29], [-1.93, 3.86, 24.79], [-0.01, 1.93, 25.73], [1.94, 3.87, 7.32], [0.01, 5.8, 8.25], [0.01, 3.87, 9.76], [-1.93, 1.93, 9.76], [1.93, 3.87, 11.28], [-0.0, 5.8, 12.08], [1.93, 3.87, 14.1], [-0.0, 5.8, 14.96], [-0.0, 3.87, 16.52], [1.93, 5.8, 16.52], [1.93, 3.87, 18.08], [-0.0, 5.8, 18.94], [1.93, 3.87, 20.96], [-0.0, 5.8, 21.75], [0.0, 3.86, 23.29], [-1.93, 1.93, 23.3], [1.94, 3.86, 24.78], [-0.0, 5.8, 25.73], [1.73, 3.91, 46.44], [-0.21, 5.84, 45.0], [-0.21, 1.97, 45.0], [1.71, 3.91, 42.79], [-2.15, 3.91, 43.34], [-0.21, 5.84, 41.13], [-0.21, 1.97, 41.13], [1.72, 3.91, 39.26], [-2.15, 3.91, 39.26], [-0.21, 5.84, 37.39], [-0.21, 1.97, 37.39], [1.72, 3.91, 35.51], [-2.15, 3.91, 35.51], [-0.21, 5.84, 33.67], [-0.21, 1.96, 33.67], [1.72, 3.9, 31.4], [-2.13, 3.9, 31.94], [-0.21, 5.85, 29.79], [-0.2, 1.93, 29.79], [-2.23, 3.91, 28.33]], "relaxed_positions_A": [[-1.93, 3.87, 7.32], [0.01, 1.93, 8.25], [-3.86, 3.87, 9.76], [-1.93, 5.8, 9.76], [-1.94, 3.87, 11.28], [0.0, 1.93, 12.08], [-1.93, 3.87, 14.1], [0.0, 1.93, 14.96], [0.0, 0.0, 16.52], [1.93, 1.93, 16.52], [-1.93, 3.87, 18.08], [0.0, 1.93, 18.94], [-1.93, 3.87, 20.96], [-0.0, 1.93, 21.82], [-0.01, 7.73, 23.36], [-1.94, 5.8, 23.36], [-1.94, 3.87, 24.91], [-0.01, 1.94, 25.86], [1.94, 3.87, 7.32], [0.01, 5.8, 8.25], [0.01, 3.87, 9.76], [-1.93, 1.93, 9.76], [1.93, 3.87, 11.28], [0.0, 5.8, 12.08], [1.93, 3.87, 14.1], [0.0, 5.8, 14.96], [0.0, 3.87, 16.52], [1.93, 5.8, 16.52], [1.93, 3.87, 18.08], [0.0, 5.8, 18.94], [1.93, 3.87, 20.96], [-0.0, 5.8, 21.81], [-0.0, 3.87, 23.36], [-1.94, 1.93, 23.36], [1.93, 3.87, 24.92], [-0.01, 5.8, 25.86], [1.76, 3.9, 46.38], [-0.18, 5.83, 44.94], [-0.18, 1.96, 44.94], [1.74, 3.9, 42.73], [-2.12, 3.9, 43.28], [-0.19, 5.83, 41.08], [-0.19, 1.96, 41.08], [1.75, 3.9, 39.2], [-2.12, 3.9, 39.2], [-0.19, 5.83, 37.33], [-0.19, 1.96, 37.33], [1.75, 3.9, 35.46], [-2.12, 3.9, 35.46], [-0.17, 5.83, 33.58], [-0.17, 1.96, 33.58], [1.76, 3.89, 31.4], [-2.11, 3.89, 31.94], [-0.15, 5.85, 29.79], [-0.14, 1.93, 29.79], [-2.11, 3.9, 28.41]], "largest_force_eV_per_A": 0.025}, "notes_on_the_results": {"warnings": ["TlCl's bare levels, and so the dipole, are those of its partly filled plane, and may be far from a real surface's. So may the line-up, where the crystals hardly bond.", "The comparison with measurements had no search of the whole zone, and took every spin–orbit shift from r²SCAN, so it doesn't test how the edges of TlCl are found here."]}, "run_times": ["structure search with the learned potential PET-MAD and D3 (56 atoms): 148 s on 16 vCPUs (AMD EPYC).", "r²SCAN+rVV10 potentials and edges of a bulk crystal in our DFT code, 2 runs (2 to 6 atoms): 4 s each on 16 vCPUs (AMD EPYC).", "HSE06 band edges of a bulk crystal in our DFT code (6 atoms): 72 s on 16 vCPUs (Intel Xeon).", "HSE06 band edges of a bulk crystal in our DFT code (2 atoms): 4 s on 16 vCPUs (AMD EPYC).", "r²SCAN+rVV10 relaxation of a slab in our DFT code, 3 runs (20 to 56 atoms): 20 to 156 s each on 16 vCPUs (AMD EPYC, Intel Xeon).", "r²SCAN+rVV10 single point of a slab in our DFT code, 3 runs (20 to 56 atoms): 16 to 39 s each on 16 vCPUs (AMD EPYC, Intel Xeon).", "HSE06 band edges of SmSF, at listed points and over the zone, in our DFT code (6 atoms): 11 s on 16 vCPUs (AMD EPYC).", "HSE06 band edges of TlCl, at listed points and over the zone, in our DFT code (2 atoms): 6 s on 16 vCPUs (AMD EPYC).", "HSE06 band edges of TlCl over the zone, without and with spin–orbit coupling, each started from r²SCAN, in our DFT code (2 atoms): 19 s on 16 vCPUs (Intel Xeon)."]}